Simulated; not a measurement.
{"material": "P6₃mc MoN(10-10) on P2₁3 ZrOS(100)", "family": "metals on semiconductors and insulators", "design": {"substrate": "ZrOS", "film": "MoN", "fit": 1}, "method": "One abrupt interface between two stoichiometric slabs in vacuum, at 0 K, with the film strained to the substrate. Indices are on the axes of each space group's standard setting. Each crystal was relaxed beforehand in r²SCAN+rVV10 in VASP. The learned potential PET-MAD ranked its faces and endings, and with D3 chose the arrangement, and but for magnetic metals and some other magnets set the film's thinning and inner displacements and each slab's far face, which DFT holds as they are. r²SCAN+rVV10 in our DFT code (PAW, 480 eV, dipole correction) relaxed up to 6 Å on each side of the interface, and the same atoms of each slab alone, for up to three pairs of endings. The values are those of the pair with the highest work of separation less the cost of its two cuts, which is the potential's less what the bare slabs gain in DFT. That pair's bare film is then compared, by its shape, with a table, made once beforehand, of the substrates that this library's calculations relaxed for the same cut of its face. Here the most like of them lies clearly above the lowest in a cell that tiles this one, of those with no more paired anions. So the film is also started from that lowest slab, strained to fit, and relaxed and run in the same way as the search's. It ends 0.13 J/m² lower, so the work of separation, the film's bare levels and the dipole are that film's. Band edges are those of the unstrained bulk crystals in HSE06, plus any spin–orbit shift, lined up by the atoms' potentials in each slab's middle, and followed to the interface along any field there. The spin–orbit shifts of ZrOS are from r²SCAN in VASP.", "check_against_measurements": {"summary": "The barriers were compared with published measurements on 249 pairs, whatever face was measured and with a pair's two barriers related by its measured gap, and were 0.45 eV off for electrons and 0.53 for holes (root mean square), with the largest misses on wide gaps. Their differences between two substrates under one metal beat predicting none, though for electrons only narrowly without the gaps of over 5 eV, but those between two metals on one substrate didn't: they were 0.44 eV off against 0.38, though 70% of those measured at 0.2 eV or more had the right sign. The works were compared with those of 62 pairs, mostly from liquid drops on ceramics or glass and then raised by 28% (the median by which the solid metals' calculated surface energies exceed their liquids' measured surface tensions), and were 0.76 J/m² too high on average, most of all on nitrides, SiC and diamond, and their differences were worse than predicting none (1.04 against 0.54 J/m²). The dipole is unchecked. Where two metals' barriers were calculated to differ by 0.65 eV or more, the measured difference was typically a third of that, so a ranking of metals is the calculation's, and may not hold in real contacts. The 25 electron barriers that were calculated at 0.6 eV or less, with 1.5 eV or more for holes, were 0.5 eV too low on average. About a fifth of the library was added after this comparison: most of its magnets, ordered alloys and semimetals, every crystal of over 24 atoms, and those with Pr, Nd or a noble gas. Eleven electron barriers with those metals, seven of them Cr's, were then 0.77 eV off, or 0.43 without Cr on BN, which was 2.2 eV too low. Three more were stopped unfinished.", "properties": {"electron barrier": {"bar": "missed, with an error in a change of substrate of 0.63 eV, against a bar of 0.40 and 1.31 for predicting no change", "least_change_taken_as_resolved": "0.65 eV"}, "hole barrier": {"bar": "missed, with an error in a change of substrate of 0.80 eV, against a bar of 0.40 and 1.71 for predicting no change", "least_change_taken_as_resolved": "0.8 eV"}}, "failed": {"a barrier's change between two metals on one substrate": "an error of 0.44 eV, against a bar of 0.40 and 0.38 for predicting no change", "work of separation": "an error in a change of 1.04 J/m², against a bar of 0.45 and 0.54 for predicting no change"}}, "known_limit": "Against measurements of liquid metals on crystals with a gap, this method's works of separation did worse than predicting no change. They are those of ideal, clean faces, and can be many times the measured ones, above all on diamond, SiC and nitrides.", "warnings": ["Nothing tests how far the two crystals would react in time, or whether this interface could be grown. Other faces, endings or oxygen contents can give very different values."], "caution": "Some of these results are doubtful; see the notes after them.", "substrate": {"formula": "ZrOS", "space_group": "P2_13", "lattice_lengths_A": [5.708, 5.708, 5.708], "face": "(100)", "cells_in_the_ending": 1, "outer_planes_before_relaxing": "OS, Zr at 0.5 Å, Zr at 1.4 Å, OS at 1.9 Å", "on_the_relaxed_bare_face": "each element's outermost atom lies at a depth of 0.0 Å for S, 0.1 Å for O and 0.7 Å for Zr", "hse06_gap_eV": 3.47, "r2scan_rvv10_gap_without_spin_orbit_coupling_eV": 2.82, "spin_orbit_coupling_included": true, "bare_ionisation_energy_eV": 6.9, "bare_electron_affinity_eV": 3.43}, "film": {"formula": "MoN", "space_group": "P6_3mc", "lattice_lengths_A": [5.733, 5.733, 5.637], "face": "(10-10)", "cells_in_the_ending": 1, "outer_planes_before_relaxing": "N₂, Mo₄ at 0.8 Å, N₂ at 1.7 Å, N₂ at 2.5 Å", "on_the_relaxed_bare_face": "each element's outermost atom lies at a depth of 0.0 Å for N and 0.8 Å for Mo", "note": "The lattice lengths are the unstrained crystal's, and the bare levels the strained film's.", "bare_work_function_eV": 4.72}, "fit": "1 cell of MoN(10-10) on 1 of ZrOS(100), with [1-210] along [010], in 32.6 Å² and 90 atoms; the film is strained by +1.3% and −0.4% in the plane and +0.1% along its normal", "values": {"electron_barrier_eV": 0.96, "hole_barrier_eV": 2.52, "work_of_separation_J_per_m2": 2.89, "shortest_distance_across_A": 2.08, "interface_dipole_eV": 0.33}, "standard_errors": {"work_of_separation_J_per_m2": 0.01}, "definitions": {"electron_barrier_eV": "The substrate's conduction edge less the Fermi level.", "hole_barrier_eV": "The Fermi level less the substrate's valence edge.", "work_of_separation_J_per_m2": "The energy to part the interface into two relaxed slabs, with the film still strained.", "shortest_distance_across_A": "The shortest distance between an atom of the substrate and one of the film.", "interface_dipole_eV": "How far joining raises the film's levels against the substrate's, from where a common vacuum level puts them.", "standard_errors": "Rough allowances for tied endings or joined cells, a field in a slab, charge in r²SCAN's bands or a semimetal's gap on the k-mesh. They aren't statistical, and leave out the method's own error."}, "search": ["the learned potential PET-MAD, with D3's dispersion, relaxed 96 placings of 6 pairs of endings, and has a work of separation of 3.10 J/m² for this one, against its own bare slabs", "ZrOS ends, before relaxing and in one cell of its face, in OS, Zr at 0.5 Å, Zr at 1.4 Å, OS at 1.9 Å", "MoN ends, before relaxing and in one cell of its face, in N₂, Mo₄ at 0.8 Å, N₂ at 1.7 Å, N₂ at 2.5 Å"], "other_endings": ["with MoN ending in another arrangement of the same planes, the search's own cells rank 0.01 J/m² behind in the same DFT, and that pair was taken no further", "with ZrOS ending in S, O at 1.0 Å, Zr at 1.5 Å, Zr at 2.3 Å and MoN ending in another arrangement of the same planes, the search's own cells rank 0.62 J/m² behind in the same DFT, and that pair was taken no further", "another pair of endings ties with the first, in this ranking or in the potential's alone, so its values could have come first"], "bonding": "shortest distance across 2.08 Å (N–Zr, the film's atom first); contacts within 1.17 times their covalent radii and 0.7 Å of both atoms' shortest: N–Zr 3.1 per nm² at 2.08 Å, Mo–O 6.1 per nm² at 2.17–2.50 Å, Mo–S 6.1 per nm² at 2.45–2.51 Å", "structure": {"cell_A": [[5.708, 0.0, 0.0], [0.0, 5.708, 0.0], [0.0, 0.0, 48.0]], "symbols": "S O Zr Zr O S S O Zr Zr O S S O Zr Zr O S S O Zr Zr O S S O Zr Zr O S S O Zr Zr O S S O Zr Zr O S N N Mo Mo Mo Mo N N N N Mo Mo Mo Mo N N N N Mo Mo Mo Mo N N N N Mo Mo Mo Mo N N N N Mo Mo Mo Mo N N N N Mo Mo Mo Mo N N", "substrate_atoms": 42, "positions_from_the_learned_potential_A": [[2.58, 2.35, 7.05], [5.41, 3.29, 7.21], [1.19, 4.28, 7.89], [4.66, 1.9, 8.44], [0.55, 0.47, 8.71], [3.43, 5.22, 8.96], [0.51, 3.27, 10.05], [3.44, 2.31, 10.06], [1.83, 0.99, 10.35], [3.85, 3.9, 11.32], [2.3, 5.19, 11.73], [5.26, 0.46, 11.8], [2.38, 2.38, 12.77], [5.17, 3.39, 12.84], [1.02, 4.69, 13.32], [4.69, 1.83, 14.13], [0.54, 0.54, 14.61], [3.33, 5.24, 14.68], [0.47, 3.33, 15.62], [3.39, 2.31, 15.69], [1.83, 1.02, 16.17], [3.88, 3.88, 16.98], [2.31, 5.17, 17.47], [5.24, 0.47, 17.53], [2.38, 2.38, 18.48], [5.17, 3.39, 18.55], [1.02, 4.69, 19.03], [4.69, 1.83, 19.84], [0.54, 0.54, 20.32], [3.33, 5.24, 20.39], [0.46, 3.33, 21.37], [3.4, 2.31, 21.43], [1.82, 1.04, 21.85], [3.85, 3.89, 22.67], [2.3, 5.2, 23.17], [5.25, 0.46, 23.19], [2.3, 2.42, 24.21], [5.07, 3.42, 24.35], [0.96, 4.68, 24.68], [4.56, 1.69, 25.41], [0.09, 0.13, 26.26], [2.94, 5.58, 26.04], [2.92, 0.06, 40.93], [0.06, 0.01, 40.95], [1.45, 1.31, 40.21], [4.39, 1.32, 40.2], [4.32, 4.36, 40.18], [1.51, 4.35, 40.18], [2.92, 2.85, 39.75], [0.06, 2.89, 39.73], [1.49, 0.03, 38.64], [4.35, 0.02, 38.64], [2.91, 4.25, 37.94], [0.08, 4.26, 37.93], [0.07, 1.46, 37.82], [2.92, 1.45, 37.81], [1.49, 2.92, 37.02], [4.35, 2.92, 37.04], [0.07, 5.69, 36.22], [2.92, 5.61, 36.23], [4.28, 1.42, 35.51], [1.55, 1.41, 35.49], [1.43, 4.27, 35.23], [4.41, 4.27, 35.26], [0.06, 2.73, 34.53], [2.93, 2.81, 34.53], [4.36, 0.1, 33.74], [1.51, 0.1, 33.71], [0.04, 4.3, 33.01], [2.99, 4.32, 33.02], [2.97, 1.46, 32.76], [0.06, 1.45, 32.76], [4.36, 2.95, 32.04], [1.51, 2.94, 32.08], [2.94, 5.67, 31.24], [0.08, 5.6, 31.25], [1.46, 1.42, 30.52], [4.41, 1.42, 30.49], [4.31, 4.3, 30.29], [1.56, 4.28, 30.31], [2.93, 2.78, 29.63], [0.08, 2.86, 29.62], [1.51, 5.71, 28.75], [4.36, 0.1, 28.75], [3.0, 4.24, 28.05], [0.02, 4.28, 28.05], [0.24, 1.5, 27.95], [2.79, 1.5, 27.9], [1.47, 2.98, 27.19], [4.37, 2.81, 27.19]], "relaxed_positions_A": [[2.58, 2.35, 7.05], [5.41, 3.29, 7.21], [1.19, 4.28, 7.89], [4.66, 1.9, 8.44], [0.55, 0.47, 8.71], [3.43, 5.22, 8.96], [0.51, 3.27, 10.05], [3.44, 2.31, 10.06], [1.83, 0.99, 10.35], [3.85, 3.9, 11.32], [2.3, 5.19, 11.73], [5.26, 0.46, 11.8], [2.38, 2.38, 12.77], [5.17, 3.39, 12.84], [1.02, 4.69, 13.32], [4.69, 1.83, 14.13], [0.54, 0.54, 14.61], [3.33, 5.24, 14.68], [0.47, 3.33, 15.62], [3.39, 2.31, 15.69], [1.83, 1.02, 16.17], [3.88, 3.88, 16.98], [2.31, 5.17, 17.47], [5.24, 0.47, 17.53], [2.38, 2.38, 18.48], [5.17, 3.39, 18.55], [1.02, 4.69, 19.03], [4.69, 1.83, 19.84], [0.54, 0.54, 20.32], [3.33, 5.24, 20.39], [0.46, 3.33, 21.34], [3.4, 2.32, 21.41], [1.83, 1.03, 21.87], [3.85, 3.89, 22.71], [2.3, 5.19, 23.17], [5.25, 0.47, 23.18], [2.3, 2.41, 24.2], [5.09, 3.43, 24.33], [0.95, 4.71, 24.72], [4.56, 1.71, 25.44], [0.13, 0.16, 26.26], [2.99, 5.51, 26.05], [2.93, -0.02, 40.98], [0.07, -0.07, 40.99], [1.46, 1.23, 40.25], [4.4, 1.23, 40.24], [4.33, 4.27, 40.22], [1.52, 4.27, 40.22], [2.92, 2.76, 39.79], [0.07, 2.8, 39.77], [1.5, -0.05, 38.69], [4.36, -0.06, 38.68], [2.92, 4.17, 37.99], [0.09, 4.18, 37.98], [0.08, 1.38, 37.86], [2.93, 1.37, 37.85], [1.5, 2.83, 37.07], [4.36, 2.84, 37.08], [0.08, 5.61, 36.26], [2.93, 5.52, 36.27], [4.29, 1.33, 35.56], [1.56, 1.33, 35.53], [1.44, 4.19, 35.28], [4.42, 4.19, 35.3], [0.07, 2.64, 34.57], [2.94, 2.73, 34.57], [4.37, 0.02, 33.78], [1.52, 0.01, 33.75], [0.05, 4.22, 33.06], [2.99, 4.23, 33.06], [2.97, 1.38, 32.8], [0.07, 1.37, 32.8], [4.37, 2.87, 32.07], [1.52, 2.86, 32.12], [2.96, 5.63, 31.29], [0.09, 5.53, 31.28], [1.44, 1.39, 30.53], [4.47, 1.37, 30.49], [4.3, 4.24, 30.31], [1.61, 4.24, 30.36], [2.95, 2.71, 29.66], [0.1, 2.82, 29.64], [1.52, 5.65, 28.79], [4.37, 0.01, 28.7], [2.95, 4.18, 28.1], [0.08, 4.2, 28.12], [0.23, 1.42, 28.02], [2.81, 1.43, 27.95], [1.47, 2.89, 27.19], [4.39, 2.78, 27.21]], "largest_force_eV_per_A": 0.052}, "notes_on_the_results": {"warnings": ["Alone, the slab of MoN has rearranged, moving an atom of N by 1.3 Å. Its bare levels are that slab's, and the work is measured against it.", "The joined cell is the search's own, and wasn't started again from the lower bare film, so it may not be the lowest. A lower one would have a higher work, and could have another line-up and dipole.", "The comparison with measurements had each search's own bare slabs and joined cell, so it doesn't test a work that is found this way."]}, "run_times": ["structure search with the learned potential PET-MAD and D3 (90 atoms): 347 s on 16 vCPUs (Intel Xeon).", "r²SCAN+rVV10 potentials and edges of a bulk crystal in our DFT code (12 atoms): 5 s on 16 vCPUs (AMD EPYC).", "HSE06 band edges of a bulk crystal in our DFT code (12 atoms): 12 s on 16 vCPUs (AMD EPYC).", "r²SCAN+rVV10 relaxation of a slab in our DFT code, 7 runs (42 to 90 atoms): 34 to 401 s each on 16 vCPUs (AMD EPYC, Intel Xeon).", "r²SCAN+rVV10 single point of a slab in our DFT code, 7 runs (42 to 90 atoms): 27 to 184 s each on 16 vCPUs (AMD EPYC).", "r²SCAN+rVV10 relaxation of the film that starts from the table's slab in our DFT code (48 atoms): 218 s on 16 vCPUs (Intel Xeon).", "r²SCAN+rVV10 single point of the film that starts from the table's slab in our DFT code (48 atoms): 40 s on 16 vCPUs (Intel Xeon).", "HSE06 band edges of ZrOS, at listed points and over the zone, in our DFT code (12 atoms): 17 s on 16 vCPUs (AMD EPYC)."]}